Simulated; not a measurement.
{"formula": "Sc2MgPd5", "space_group": "Pbam", "property": "plasma frequency and Fermi velocity", "method": {"name": "r²SCAN", "program": "The DFT code and BoltzTraP2 26.3.1", "known_error": "In our tests on 28 metals, its plasma frequencies missed the measured ones by 13% in the median and were mostly too high, most of all in the magnets Fe and FeSn, at 1.7 and 2.6 times the measured."}, "notes": ["BoltzTraP2 interpolated the bands from 972 irreducible k-points. The sums over the Fermi surface are at 300 K, without spin–orbit coupling. The plasma frequency is Drude's, unscreened. All electrons are taken to have one mean free path λ, which isn't calculated. Correlations that make electrons heavier are left out."], "structure": {"cell": {"a": 5.596, "b": 11.096, "c": 4.141}, "sites": [["Sc", "4g", 0.1858, 0.3586, 0], ["Mg", "2b", 0, 0, 0.5], ["Pd", "2d", 0, 0.5, 0.5], ["Pd", "4g", 0.2006, 0.1124, 0], ["Pd", "4h", 0.0618, 0.7519, 0.5]], "relaxed_in": "r²SCAN", "starting_structure": "a guess, made by putting other elements into another crystal's structure, and relaxing or resizing it with learned potentials"}, "values": {"plasma_frequency_eV": 1.88, "rms_fermi_velocity_1e5_m_per_s": 3.13, "resistivity_times_mean_free_path_1e-16_ohm_m2": 50.3, "lowest_plasma_frequency_eV": 1.63, "highest_plasma_frequency_eV": 2.11, "resistivity_times_mean_free_path_along_best_axis_1e-16_ohm_m2": 40.7, "resistivity_times_mean_free_path_along_worst_axis_1e-16_ohm_m2": 61.0}, "ground_state": {"method": "r²SCAN", "program": "dft", "energy_above_hull_meV_per_atom": 0, "magnetic_order": "none"}, "notes_on_the_results": {"notes": ["The plasma frequency is 2.11 eV along b, 1.86 along c and 1.63 along a, with a root mean square of 1.88. On their own k-mesh, these sums have 0.22 states per eV and atom at the Fermi level.", "The resistivity times λ is 40.7 × 10⁻¹⁶ Ω m² along b, 53.4 along c and 61.0 along a, with a harmonic mean of 50.3."]}, "run_times": {"this_property": ["r²SCAN single point with band energies, 8 runs (16 atoms, 180 k-points): from 20 s (bands at 64 k-points) to 75 s (bands at 320 k-points) on 16 vCPUs (Intel Xeon), summing to 6.7 min.", "BoltzTraP2, band interpolation and Boltzmann transport, 4 runs (16 atoms): from 3 s (6 bands, 150 irreducible k-points) to 7 s (7 bands, 972 irreducible k-points) on 4 vCPUs (Intel Xeon), summing to 19 s.", "Together these used 1.8 vCPU-hours."]}}